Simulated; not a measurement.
{"formula": "Ti10Si3Sb3", "space_group": "P-62m", "property": "plasma frequency and Fermi velocity", "method": {"name": "r²SCAN", "program": "The DFT code and BoltzTraP2 26.3.1", "known_error": "In our tests on 28 metals, its plasma frequencies missed the measured ones by 13% in the median and were mostly too high, most of all in the magnets Fe and FeSn, at 1.7 and 2.6 times the measured."}, "notes": ["BoltzTraP2 interpolated the bands from 190 irreducible k-points. The sums over the Fermi surface are at 300 K, without spin–orbit coupling. The plasma frequency is Drude's, unscreened. All electrons are taken to have one mean free path λ, which isn't calculated. Correlations that make electrons heavier are left out."], "structure": {"cell": {"a": 7.727, "c": 5.267}, "sites": [["Ti", "3f", 0.2545, 0, 0], ["Ti", "3g", 0.7622, 0, 0.5], ["Ti", "4h", "1/3", "2/3", 0.2361], ["Si", "3f", 0.6166, 0, 0], ["Sb", "3g", 0.3996, 0, 0.5]], "relaxed_in": "r²SCAN", "starting_structure": "a guess, made by putting other elements into a structure that a learned potential had relaxed, and scaling its cell"}, "values": {"plasma_frequency_eV": 2.16, "rms_fermi_velocity_1e5_m_per_s": 2.09, "resistivity_times_mean_free_path_1e-16_ohm_m2": 24.8, "lowest_plasma_frequency_eV": 1.39, "highest_plasma_frequency_eV": 3.18, "resistivity_times_mean_free_path_along_best_axis_1e-16_ohm_m2": 13.2, "resistivity_times_mean_free_path_along_worst_axis_1e-16_ohm_m2": 44.5}, "ground_state": {"method": "r²SCAN", "program": "dft", "energy_above_hull_meV_per_atom": 90, "magnetic_order": "none"}, "notes_on_the_results": {"notes": ["The plasma frequency is 1.39 eV in the ab plane and 3.18 along c, with a root mean square of 2.16. On their own k-mesh, these sums have 0.69 states per eV and atom at the Fermi level.", "The resistivity times λ is 44.5 × 10⁻¹⁶ Ω m² in the ab plane and 13.2 along c, with a harmonic mean of 24.8."]}, "run_times": {"this_property": ["r²SCAN single point with band energies, 5 runs (16 atoms, 200 k-points): from 12 s (bands at 35 k-points) to 40 s (bands at 320 k-points) on 16 vCPUs (AMD EPYC), summing to 2.0 min.", "BoltzTraP2, band interpolation and Boltzmann transport, 3 runs (16 atoms, 10 bands): from 4 s (35 irreducible k-points) to 5 s (190 irreducible k-points) on 4 vCPUs (AMD EPYC), summing to 13 s.", "Together these used 34 vCPU-minutes."]}}